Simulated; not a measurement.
{"material": "Pm-3m NbRh₃(111) on P4₂/mnm MgF₂(101)", "family": "metals on semiconductors and insulators", "design": {"substrate": "MgF2", "film": "NbRh3", "fit": 1}, "method": "One abrupt interface between two stoichiometric slabs in vacuum, at 0 K, with the film strained to the substrate. Indices are on the axes of each space group's standard setting. Each crystal was relaxed beforehand in r²SCAN+rVV10 in VASP. The learned potential PET-MAD ranked its faces and endings, and with D3 chose the arrangement, and but for magnetic metals and some other magnets set the film's thinning and inner displacements and each slab's far face, which DFT holds as they are. r²SCAN+rVV10 in our DFT code (PAW, 480 eV, dipole correction) relaxed up to 6 Å on each side of the interface, and the same atoms of each slab alone, for up to three pairs of endings. The values are those of the pair with the highest work of separation less the cost of its two cuts, which is the potential's less what the bare slabs gain in DFT. Band edges are those of the unstrained bulk crystals in HSE06, plus any spin–orbit shift from r²SCAN in VASP, lined up by the atoms' potentials in each slab's middle, and followed to the interface along any field there.", "check_against_measurements": {"summary": "The barriers were compared with published measurements on 249 pairs, whatever face was measured and with a pair's two barriers related by its measured gap, and were 0.45 eV off for electrons and 0.53 for holes (root mean square), with the largest misses on wide gaps. Their differences between two substrates under one metal beat predicting none, though for electrons only narrowly without the gaps of over 5 eV, but those between two metals on one substrate didn't: they were 0.44 eV off against 0.38, though 70% of those measured at 0.2 eV or more had the right sign. The works were compared with those of 62 pairs, mostly from liquid drops on ceramics or glass and then raised by 28% (the median by which the solid metals' calculated surface energies exceed their liquids' measured surface tensions), and were 0.76 J/m² too high on average, most of all on nitrides, SiC and diamond, and their differences were worse than predicting none (1.04 against 0.54 J/m²). The dipole is unchecked. Where two metals' barriers were calculated to differ by 0.65 eV or more, the measured difference was typically a third of that, so a ranking of metals is the calculation's, and may not hold in real contacts. The 25 electron barriers that were calculated at 0.6 eV or less, with 1.5 eV or more for holes, were 0.5 eV too low on average. About a fifth of the library was added after this comparison: most of its magnets, ordered alloys and semimetals, every crystal of over 24 atoms, and those with Pr, Nd or a noble gas. Eleven electron barriers with those metals, seven of them Cr's, were then 0.77 eV off, or 0.43 without Cr on BN, which was 2.2 eV too low. Three more were stopped unfinished.", "properties": {"electron barrier": {"bar": "missed, with an error in a change of substrate of 0.63 eV, against a bar of 0.40 and 1.31 for predicting no change", "least_change_taken_as_resolved": "0.65 eV"}, "hole barrier": {"bar": "missed, with an error in a change of substrate of 0.80 eV, against a bar of 0.40 and 1.71 for predicting no change", "least_change_taken_as_resolved": "0.8 eV"}}, "failed": {"a barrier's change between two metals on one substrate": "an error of 0.44 eV, against a bar of 0.40 and 0.38 for predicting no change", "work of separation": "an error in a change of 1.04 J/m², against a bar of 0.45 and 0.54 for predicting no change"}}, "known_limit": "Against measurements of liquid metals on crystals with a gap, this method's works of separation did worse than predicting no change. They are those of ideal, clean faces, and can be many times the measured ones, above all on diamond, SiC and nitrides.", "warnings": ["Nothing tests how far the two crystals would react in time, or whether this interface could be grown. Other faces, endings or oxygen contents can give very different values."], "substrate": {"formula": "MgF2", "space_group": "P4_2/mnm", "lattice_lengths_A": [4.586, 4.586, 3.027], "face": "(101)", "cells_in_the_ending": 1, "outer_planes_before_relaxing": "F₂, Mg₂ at 0.8 Å, F₂ at 1.5 Å, F₂ at 2.5 Å", "on_the_relaxed_bare_face": "each element's outermost atom lies at a depth of 0.0 Å for F and 0.8 Å for Mg", "hse06_gap_eV": 9.63, "r2scan_rvv10_gap_without_spin_orbit_coupling_eV": 8.14, "spin_orbit_coupling_included": false, "bare_ionisation_energy_eV": 10.64, "bare_electron_affinity_eV": 1.01}, "film": {"formula": "NbRh3", "space_group": "Pm-3m", "lattice_lengths_A": [3.86, 3.86, 3.86], "face": "(111)", "cells_in_the_ending": 1, "outer_planes_before_relaxing": "NbRh₃, NbRh₃ at 2.2 Å", "on_the_relaxed_bare_face": "each element's outermost atom lies at a depth of 0.0 Å for Rh and 0.1 Å for Nb", "note": "The lattice lengths are the unstrained crystal's, and the bare levels the strained film's.", "bare_work_function_eV": 5.12}, "fit": "2 cells of NbRh₃(111) on 2 of MgF₂(101), with [10-1] along [10-1], in 50.4 Å² and 144 atoms; the film is strained by +0.7% and −3.0% in the plane and +0.9% along its normal", "values": {"electron_barrier_eV": 3.51, "hole_barrier_eV": 6.13, "work_of_separation_J_per_m2": 1.08, "shortest_distance_across_A": 2.16, "interface_dipole_eV": 0.61}, "standard_errors": {}, "definitions": {"electron_barrier_eV": "The substrate's conduction edge less the Fermi level.", "hole_barrier_eV": "The Fermi level less the substrate's valence edge.", "work_of_separation_J_per_m2": "The energy to part the interface into two relaxed slabs, with the film still strained.", "shortest_distance_across_A": "The shortest distance between an atom of the substrate and one of the film.", "interface_dipole_eV": "How far joining raises the film's levels against the substrate's, from where a common vacuum level puts them."}, "search": ["the learned potential PET-MAD, with D3's dispersion, relaxed 32 placings, and has a work of separation of 1.22 J/m² for this one", "MgF₂ ends, before relaxing and in one cell of its face, in F₂, Mg₂ at 0.8 Å, F₂ at 1.5 Å, F₂ at 2.5 Å", "NbRh₃ ends, before relaxing and in one cell of its face, in NbRh₃, NbRh₃ at 2.2 Å"], "other_endings": [], "bonding": "shortest distance across 2.16 Å (Nb–F, the film's atom first); contacts within 1.17 times their covalent radii and 0.7 Å of both atoms' shortest: Nb–F 4.0 per nm² at 2.16 Å, Rh–F 4.0 per nm² at 2.27–2.30 Å, Rh–Mg 7.9 per nm² at 3.10–3.13 Å", "structure": {"cell_A": [[0.0, 5.495, 0.0], [-9.173, 0.0, 0.0], [0.0, 0.0, 46.08]], "symbols": "F F Mg Mg F F F F Mg Mg F F F F Mg Mg F F F F Mg Mg F F F F Mg Mg F F F F Mg Mg F F F F Mg Mg F F F F Mg Mg F F F F Mg Mg F F F F Mg Mg F F F F Mg Mg F F F F Mg Mg F F F F Mg Mg F F F F Mg Mg F F F F Mg Mg F F F F Mg Mg F F Nb Rh Rh Rh Nb Rh Rh Rh Nb Rh Rh Rh Nb Rh Rh Rh Nb Rh Rh Rh Nb Rh Rh Rh Nb Rh Rh Rh Nb Rh Rh Rh Nb Rh Rh Rh Nb Rh Rh Rh Nb Rh Rh Rh Nb Rh Rh Rh", "substrate_atoms": 96, "positions_from_the_learned_potential_A": [[-3.21, 5.0, 6.82], [-3.68, 2.26, 6.82], [-4.46, 0.72, 7.61], [-2.42, 3.47, 7.61], [-1.4, 1.84, 8.27], [-0.9, 4.58, 8.27], [-3.2, 3.35, 9.4], [-3.68, 0.6, 9.4], [-4.61, 4.5, 10.11], [-2.27, 1.75, 10.11], [-1.4, 0.16, 10.87], [-0.9, 2.9, 10.87], [-3.2, 1.68, 11.88], [-3.68, 4.43, 11.88], [-4.59, 2.84, 12.65], [-2.29, 0.09, 12.65], [-1.39, 4.0, 13.41], [-0.9, 1.25, 13.41], [-3.2, 0.01, 14.41], [-3.68, 2.76, 14.41], [-4.59, 1.17, 15.17], [-2.29, 3.92, 15.17], [-1.39, 2.33, 15.94], [-0.9, 5.08, 15.94], [-3.2, 3.84, 16.93], [-3.68, 1.1, 16.93], [-4.59, 5.0, 17.7], [-2.29, 2.25, 17.7], [-1.39, 0.66, 18.46], [-0.9, 3.41, 18.46], [-3.2, 2.18, 19.46], [-3.68, 4.92, 19.46], [-4.59, 3.33, 20.23], [-2.29, 0.59, 20.23], [-1.39, 4.49, 20.99], [-0.91, 1.74, 21.01], [-3.19, 0.52, 22.02], [-3.69, 3.26, 22.02], [-4.61, 1.66, 22.74], [-2.27, 4.41, 22.74], [-1.4, 2.81, 23.54], [-0.86, 0.05, 23.51], [-3.13, 4.38, 24.56], [-3.74, 1.63, 24.55], [-4.54, 5.48, 25.3], [-2.33, 2.72, 25.29], [-1.41, 1.15, 25.89], [-0.96, 3.92, 26.04], [-7.79, 5.0, 6.82], [-8.26, 2.26, 6.82], [-9.04, 0.72, 7.61], [-7.01, 3.47, 7.61], [-5.99, 1.84, 8.27], [-5.48, 4.58, 8.27], [-7.78, 3.35, 9.4], [-8.27, 0.6, 9.4], [-0.02, 4.5, 10.11], [-6.86, 1.75, 10.11], [-5.98, 0.16, 10.87], [-5.48, 2.9, 10.87], [-7.78, 1.68, 11.88], [-8.27, 4.43, 11.88], [0.0, 2.84, 12.65], [-6.88, 0.09, 12.65], [-5.97, 4.0, 13.41], [-5.49, 1.25, 13.41], [-7.78, 0.01, 14.41], [-8.27, 2.76, 14.41], [0.0, 1.17, 15.17], [-6.88, 3.92, 15.17], [-5.97, 2.33, 15.94], [-5.49, 5.08, 15.94], [-7.78, 3.84, 16.93], [-8.27, 1.1, 16.93], [0.0, 5.0, 17.7], [-6.88, 2.25, 17.7], [-5.97, 0.66, 18.46], [-5.49, 3.41, 18.46], [-7.78, 2.18, 19.46], [-8.27, 4.92, 19.46], [0.0, 3.33, 20.23], [-6.88, 0.59, 20.23], [-5.97, 4.49, 21.01], [-5.49, 1.74, 20.99], [-7.76, 0.53, 22.03], [-8.29, 3.28, 22.02], [-9.17, 1.67, 22.77], [-6.88, 4.41, 22.76], [-6.03, 2.79, 23.51], [-5.47, 0.06, 23.54], [-7.79, 4.35, 24.58], [-8.27, 1.6, 24.61], [-0.01, 5.48, 25.31], [-6.87, 2.76, 25.32], [-5.94, 1.17, 26.03], [-5.44, 3.9, 25.88], [-4.39, 3.93, 39.17], [-2.12, 5.32, 39.26], [-4.39, 1.18, 39.26], [-2.12, 2.54, 39.26], [-2.85, 1.19, 37.14], [-5.14, 5.31, 37.04], [-2.84, 3.93, 37.04], [-5.14, 2.56, 37.03], [-5.87, 1.18, 34.81], [-3.58, 2.56, 34.81], [-5.87, 3.93, 34.81], [-3.58, 5.31, 34.81], [-4.33, 3.94, 32.64], [-2.03, 5.31, 32.58], [-4.32, 1.18, 32.58], [-2.03, 2.56, 32.58], [-2.78, 1.19, 30.25], [-5.07, 5.3, 30.36], [-2.78, 3.93, 30.38], [-5.07, 2.56, 30.37], [-5.8, 1.19, 28.19], [-3.46, 2.55, 28.16], [-1.18, 1.17, 28.13], [-3.48, 5.33, 28.16], [-8.98, 1.18, 39.17], [-6.71, 2.57, 39.26], [-8.98, 3.93, 39.26], [-6.7, 5.29, 39.26], [-7.44, 3.93, 37.14], [-0.55, 2.56, 37.04], [-7.43, 1.18, 37.04], [-0.56, 5.3, 37.03], [-1.29, 3.93, 34.81], [-8.17, 5.31, 34.81], [-1.29, 1.18, 34.81], [-8.17, 2.56, 34.81], [-8.91, 1.19, 32.64], [-6.62, 2.56, 32.58], [-8.91, 3.93, 32.58], [-6.62, 5.31, 32.58], [-7.36, 3.92, 30.25], [-0.49, 2.55, 30.36], [-7.36, 1.18, 30.37], [-0.48, 5.31, 30.35], [-1.2, 3.94, 28.19], [-8.04, 5.29, 28.16], [-5.75, 3.93, 28.15], [-8.06, 2.57, 28.15]], "relaxed_positions_A": [[-3.21, 5.0, 6.82], [-3.68, 2.26, 6.82], [-4.46, 0.72, 7.61], [-2.42, 3.47, 7.61], [-1.4, 1.84, 8.27], [-0.9, 4.58, 8.27], [-3.2, 3.35, 9.4], [-3.68, 0.6, 9.4], [-4.61, 4.5, 10.11], [-2.27, 1.75, 10.11], [-1.4, 0.16, 10.87], [-0.9, 2.9, 10.87], [-3.2, 1.68, 11.88], [-3.68, 4.43, 11.88], [-4.59, 2.84, 12.65], [-2.29, 0.09, 12.65], [-1.39, 4.0, 13.41], [-0.9, 1.25, 13.41], [-3.2, 0.01, 14.41], [-3.68, 2.76, 14.41], [-4.59, 1.17, 15.17], [-2.29, 3.92, 15.17], [-1.39, 2.33, 15.94], [-0.9, 5.08, 15.94], [-3.2, 3.84, 16.93], [-3.68, 1.1, 16.93], [-4.59, 5.0, 17.7], [-2.29, 2.25, 17.7], [-1.39, 0.66, 18.46], [-0.9, 3.41, 18.46], [-3.2, 2.18, 19.46], [-3.68, 4.92, 19.46], [-4.59, 3.33, 20.23], [-2.29, 0.59, 20.23], [-1.4, 4.48, 20.98], [-0.9, 1.74, 21.0], [-3.2, 0.5, 22.0], [-3.69, 3.25, 22.0], [-4.61, 1.65, 22.76], [-2.28, 4.4, 22.76], [-1.4, 2.81, 23.54], [-0.87, 0.05, 23.5], [-3.18, 4.33, 24.54], [-3.71, 1.59, 24.52], [-4.54, 5.47, 25.31], [-2.35, 2.7, 25.31], [-1.34, 1.18, 25.91], [-1.02, 3.95, 26.03], [-7.79, 5.0, 6.82], [-8.26, 2.26, 6.82], [-9.04, 0.72, 7.61], [-7.01, 3.47, 7.61], [-5.99, 1.84, 8.27], [-5.48, 4.58, 8.27], [-7.78, 3.35, 9.4], [-8.27, 0.6, 9.4], [-0.02, 4.5, 10.11], [-6.86, 1.75, 10.11], [-5.98, 0.16, 10.87], [-5.48, 2.9, 10.87], [-7.78, 1.68, 11.88], [-8.27, 4.43, 11.88], [0.0, 2.84, 12.65], [-6.88, 0.09, 12.65], [-5.97, 4.0, 13.41], [-5.49, 1.25, 13.41], [-7.78, 0.01, 14.41], [-8.27, 2.76, 14.41], [0.0, 1.17, 15.17], [-6.88, 3.92, 15.17], [-5.97, 2.33, 15.94], [-5.49, 5.08, 15.94], [-7.78, 3.84, 16.93], [-8.27, 1.1, 16.93], [0.0, 5.0, 17.7], [-6.88, 2.25, 17.7], [-5.97, 0.66, 18.46], [-5.49, 3.41, 18.46], [-7.78, 2.18, 19.46], [-8.27, 4.92, 19.46], [0.0, 3.33, 20.23], [-6.88, 0.59, 20.23], [-5.98, 4.49, 20.99], [-5.49, 1.74, 20.98], [-7.77, 0.52, 22.0], [-8.28, 3.26, 22.0], [-9.17, 1.66, 22.78], [-6.88, 4.41, 22.77], [-6.02, 2.79, 23.51], [-5.48, 0.06, 23.53], [-7.82, 4.32, 24.54], [-8.24, 1.57, 24.57], [0.0, 5.47, 25.3], [-6.9, 2.75, 25.33], [-5.91, 1.19, 26.03], [-5.51, 3.93, 25.9], [-4.36, 3.95, 39.22], [-2.09, 5.35, 39.31], [-4.36, 1.21, 39.31], [-2.09, 2.56, 39.31], [-2.82, 1.21, 37.19], [-5.11, 5.33, 37.09], [-2.81, 3.95, 37.09], [-5.11, 2.58, 37.08], [-5.84, 1.21, 34.86], [-3.55, 2.58, 34.86], [-5.84, 3.96, 34.86], [-3.55, 5.33, 34.86], [-4.3, 3.96, 32.65], [-2.0, 5.33, 32.62], [-4.29, 1.21, 32.63], [-2.0, 2.58, 32.63], [-2.75, 1.22, 30.31], [-5.06, 5.34, 30.39], [-2.76, 3.95, 30.42], [-5.07, 2.57, 30.4], [-5.79, 1.22, 28.19], [-3.48, 2.57, 28.21], [-1.18, 1.21, 28.17], [-3.49, 5.35, 28.22], [-8.95, 1.2, 39.22], [-6.67, 2.6, 39.31], [-8.95, 3.96, 39.31], [-6.67, 5.31, 39.31], [-7.41, 3.96, 37.19], [-0.52, 2.58, 37.09], [-7.4, 1.21, 37.09], [-0.52, 5.33, 37.08], [-1.26, 3.96, 34.86], [-8.14, 5.33, 34.86], [-1.26, 1.21, 34.86], [-8.14, 2.58, 34.86], [-8.89, 1.21, 32.65], [-6.59, 2.58, 32.63], [-8.88, 3.96, 32.63], [-6.59, 5.33, 32.63], [-7.34, 3.95, 30.32], [-0.48, 2.59, 30.39], [-7.35, 1.22, 30.42], [-0.48, 5.32, 30.38], [-1.2, 3.96, 28.19], [-8.06, 5.31, 28.22], [-5.75, 3.96, 28.19], [-8.06, 2.6, 28.21]], "largest_force_eV_per_A": 0.064}, "run_times": ["structure search with the learned potential PET-MAD and D3 (144 atoms): 302 s on 16 vCPUs (AMD EPYC).", "r²SCAN+rVV10 potentials and edges of a bulk crystal in our DFT code (6 atoms): 3 s on 16 vCPUs (AMD EPYC).", "HSE06 band edges of a bulk crystal in our DFT code (6 atoms): 5 s on 16 vCPUs (Intel Xeon).", "r²SCAN+rVV10 relaxation of a slab in our DFT code, 3 runs (48 to 144 atoms): 62 to 445 s each on 16 vCPUs (AMD EPYC, Intel Xeon).", "r²SCAN+rVV10 single point of a slab in our DFT code, 3 runs (48 to 144 atoms): 84 to 377 s each on 16 vCPUs (AMD EPYC, Intel Xeon)."]}